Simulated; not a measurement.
{"material": "P6₃/mmc Ti(10-11) on Aem2 Bi₂TeO₅(100)", "family": "metals on semiconductors and insulators", "design": {"substrate": "Bi2TeO5", "film": "Ti", "fit": 1}, "method": "One abrupt interface between two stoichiometric slabs in vacuum, at 0 K, with the film strained to the substrate. Indices are on the axes of each space group's standard setting. Each crystal was relaxed beforehand in r²SCAN+rVV10 in VASP. The learned potential PET-MAD ranked its faces and endings, and with D3 chose the arrangement, and but for magnetic metals and some other magnets set the film's thinning and inner displacements and each slab's far face, which DFT holds as they are. r²SCAN+rVV10 in our DFT code (PAW, 480 eV, dipole correction) relaxed up to 6 Å on each side of the interface, and the same atoms of each slab alone, for up to three pairs of endings. The values are those of the pair with the highest work of separation less the cost of its two cuts, which is the potential's less what the bare slabs gain in DFT. Band edges are those of the unstrained bulk crystals in HSE06, plus any spin–orbit shift from r²SCAN in VASP, lined up by the atoms' potentials in each slab's middle, and followed to the interface along any field there.", "check_against_measurements": {"summary": "The barriers were compared with published measurements on 249 pairs, whatever face was measured and with a pair's two barriers related by its measured gap, and were 0.45 eV off for electrons and 0.53 for holes (root mean square), with the largest misses on wide gaps. Their differences between two substrates under one metal beat predicting none, though for electrons only narrowly without the gaps of over 5 eV, but those between two metals on one substrate didn't: they were 0.44 eV off against 0.38, though 70% of those measured at 0.2 eV or more had the right sign. The works were compared with those of 62 pairs, mostly from liquid drops on ceramics or glass and then raised by 28% (the median by which the solid metals' calculated surface energies exceed their liquids' measured surface tensions), and were 0.76 J/m² too high on average, most of all on nitrides, SiC and diamond, and their differences were worse than predicting none (1.04 against 0.54 J/m²). The dipole is unchecked. Where two metals' barriers were calculated to differ by 0.65 eV or more, the measured difference was typically a third of that, so a ranking of metals is the calculation's, and may not hold in real contacts. The 25 electron barriers that were calculated at 0.6 eV or less, with 1.5 eV or more for holes, were 0.5 eV too low on average. About a fifth of the library was added after this comparison: most of its magnets, ordered alloys and semimetals, every crystal of over 24 atoms, and those with Pr, Nd or a noble gas. Eleven electron barriers with those metals, seven of them Cr's, were then 0.77 eV off, or 0.43 without Cr on BN, which was 2.2 eV too low. Three more were stopped unfinished.", "properties": {"electron barrier": {"bar": "missed, with an error in a change of substrate of 0.63 eV, against a bar of 0.40 and 1.31 for predicting no change", "least_change_taken_as_resolved": "0.65 eV"}, "hole barrier": {"bar": "missed, with an error in a change of substrate of 0.80 eV, against a bar of 0.40 and 1.71 for predicting no change", "least_change_taken_as_resolved": "0.8 eV"}}, "failed": {"a barrier's change between two metals on one substrate": "an error of 0.44 eV, against a bar of 0.40 and 0.38 for predicting no change", "work of separation": "an error in a change of 1.04 J/m², against a bar of 0.45 and 0.54 for predicting no change"}}, "known_limit": "Against measurements of liquid metals on crystals with a gap, this method's works of separation did worse than predicting no change. They are those of ideal, clean faces, and can be many times the measured ones, above all on diamond, SiC and nitrides. Our DFT code often warns that a k-mesh, which is shifted off Γ, lacks the crystal's symmetry. For 107 bulk crystals with that warning, the HSE06 gaps were within 0.1 eV of VASP's. Its effect on the slabs is untested.", "warnings": ["Only those faces of Bi₂TeO₅ that have small cells were tried, so it may have one of lower energy.", "Nothing tests how far the two crystals would react in time, or whether this interface could be grown. Other faces, endings or oxygen contents can give very different values."], "caution": "Some of these results are doubtful; see the notes after them.", "substrate": {"formula": "Bi2TeO5", "space_group": "Aem2", "lattice_lengths_A": [11.521, 16.439, 5.494], "face": "(100)", "cells_in_the_ending": 1, "outer_planes_before_relaxing": "O₂, BiTe₂ at 0.7 Å, O₂ at 1.6 Å, O₂ at 2.3 Å", "on_the_relaxed_bare_face": "each element's outermost atom lies at a depth of 0.0 Å for O, 0.6 Å for Bi and 0.7 Å for Te", "hse06_gap_eV": 3.09, "r2scan_rvv10_gap_without_spin_orbit_coupling_eV": 2.47, "spin_orbit_coupling_included": true, "bare_ionisation_energy_eV": 6.16, "bare_electron_affinity_eV": 3.07}, "film": {"formula": "Ti", "space_group": "P6_3/mmc", "lattice_lengths_A": [2.93, 2.93, 4.638], "face": "(10-11)", "cells_in_the_ending": 1, "outer_planes_before_relaxing": "Ti, Ti at 0.4 Å, Ti at 2.2 Å, Ti at 2.6 Å", "note": "The lattice lengths are the unstrained crystal's, and the bare levels the strained film's.", "bare_work_function_eV": 4.2}, "fit": "3 cells of Ti(10-11) on 1 of Bi₂TeO₅(100), with [2-1-1-3] along [001], in 45.2 Å² and 100 atoms; the film is strained by +1.4% and −4.2% in the plane and +1.6% along its normal", "values": {"electron_barrier_eV": 0.05, "hole_barrier_eV": 3.04, "work_of_separation_J_per_m2": 5.24, "shortest_distance_across_A": 1.91, "interface_dipole_eV": 1.08}, "standard_errors": {"electron_barrier_eV": 0.2, "hole_barrier_eV": 0.2, "interface_dipole_eV": 0.2}, "definitions": {"electron_barrier_eV": "The substrate's conduction edge less the Fermi level.", "hole_barrier_eV": "The Fermi level less the substrate's valence edge.", "work_of_separation_J_per_m2": "The energy to part the interface into two relaxed slabs, with the film still strained.", "shortest_distance_across_A": "The shortest distance between an atom of the substrate and one of the film.", "interface_dipole_eV": "How far joining raises the film's levels against the substrate's, from where a common vacuum level puts them.", "standard_errors": "Rough allowances for tied endings, a field in a slab, charge in r²SCAN's bands or a semimetal's gap on the k-mesh. They aren't statistical, and leave out the method's own error."}, "search": ["the learned potential PET-MAD, with D3's dispersion, relaxed 32 placings, and has a work of separation of 4.56 J/m² for this one", "Bi₂TeO₅ ends, before relaxing and in one cell of its face, in O₂, BiTe₂ at 0.7 Å, O₂ at 1.6 Å, O₂ at 2.3 Å", "Ti ends, before relaxing and in one cell of its face, in Ti, Ti at 0.4 Å, Ti at 2.2 Å, Ti at 2.6 Å"], "other_endings": [], "bonding": "shortest distance across 1.91 Å (Ti–O, the film's atom first); contacts within 1.17 times their covalent radii and 0.7 Å of both atoms' shortest: Ti–O 24.4 per nm² at 1.91–2.10 Å, Ti–Te 2.2 per nm² at 2.64 Å", "structure": {"cell_A": [[5.494, 0.0, 0.0], [2.747, 8.22, 0.0], [0.0, 0.0, 50.4]], "symbols": "O O Bi Te Te O O O O O Bi Bi Bi O O O O O O Bi Bi Bi O O O O O Te Te Bi O O O O Bi Te Te O O O O O Bi Bi Bi O O O O O O Bi Bi Bi O O O O O Te Te Bi O O Ti Ti Ti Ti Ti Ti Ti Ti Ti Ti Ti Ti Ti Ti Ti Ti Ti Ti Ti Ti Ti Ti Ti Ti Ti Ti Ti Ti Ti Ti Ti Ti Ti Ti Ti Ti", "substrate_atoms": 64, "positions_from_the_learned_potential_A": [[7.11, 5.81, 7.41], [1.6, 2.39, 7.41], [5.74, 4.11, 7.99], [2.98, 6.9, 8.1], [2.97, 1.32, 8.11], [4.08, 5.64, 8.95], [4.06, 2.6, 8.95], [7.61, 7.55, 9.63], [2.12, 0.67, 9.64], [6.39, 4.1, 9.93], [2.83, 4.11, 10.97], [5.72, 6.83, 11.1], [5.72, 1.39, 11.09], [7.27, 5.58, 12.15], [1.77, 2.64, 12.15], [4.1, 0.0, 12.36], [1.35, 0.0, 12.36], [4.52, 2.64, 12.57], [4.52, 5.58, 12.57], [2.98, 1.4, 13.62], [2.98, 6.82, 13.62], [5.57, 4.11, 13.74], [3.63, 4.11, 14.77], [4.87, 0.73, 15.09], [4.87, 7.49, 15.09], [1.32, 2.61, 15.77], [6.82, 5.61, 15.77], [5.77, 1.31, 16.61], [5.77, 6.91, 16.61], [2.9, 4.11, 16.69], [4.43, 2.39, 17.36], [4.43, 5.83, 17.36], [7.17, 5.83, 18.87], [1.68, 2.39, 18.87], [5.65, 4.11, 19.54], [3.03, 6.91, 19.62], [3.03, 1.31, 19.62], [4.07, 5.61, 20.47], [4.07, 2.61, 20.47], [7.62, 7.49, 21.15], [2.13, 0.73, 21.15], [6.38, 4.11, 21.47], [2.83, 4.11, 22.49], [5.73, 6.82, 22.61], [5.73, 1.4, 22.61], [7.27, 5.58, 23.67], [1.77, 2.64, 23.67], [4.1, 0.0, 23.88], [1.35, 0.0, 23.88], [4.47, 2.73, 24.19], [4.54, 5.63, 24.13], [2.9, 1.37, 25.07], [2.95, 6.76, 25.14], [5.46, 4.13, 25.42], [3.66, 4.84, 26.46], [4.76, 2.33, 27.12], [1.07, 0.12, 26.83], [1.91, 2.71, 27.22], [6.93, 4.92, 29.0], [0.69, 1.47, 28.05], [3.55, 0.28, 29.85], [3.31, 3.92, 28.31], [4.97, 3.35, 30.54], [4.39, 5.7, 30.49], [3.44, 1.48, 42.99], [8.05, 7.66, 42.64], [1.9, 0.45, 40.92], [4.67, 1.12, 40.52], [3.02, 7.6, 38.61], [3.06, 0.07, 38.28], [5.06, 1.07, 36.36], [4.23, 7.17, 36.11], [6.06, 8.17, 34.17], [0.6, 0.6, 33.83], [4.49, 7.12, 31.72], [7.19, 7.12, 32.02], [5.27, 6.96, 42.99], [7.13, 4.92, 42.64], [3.74, 5.93, 40.92], [6.5, 6.6, 40.52], [2.11, 4.86, 38.61], [4.89, 5.55, 38.28], [6.9, 6.55, 36.36], [3.27, 4.48, 36.09], [5.43, 5.54, 33.88], [2.86, 6.06, 33.95], [3.66, 4.37, 31.79], [6.17, 4.82, 30.59], [4.35, 4.22, 42.99], [6.22, 2.18, 42.64], [2.82, 3.19, 40.92], [5.59, 3.86, 40.52], [1.19, 2.12, 38.61], [3.98, 2.81, 38.28], [5.98, 3.81, 36.36], [2.31, 1.75, 35.98], [4.26, 2.83, 34.1], [1.49, 3.41, 33.59], [2.65, 1.6, 32.12], [5.34, 1.88, 31.59]], "relaxed_positions_A": [[7.11, 5.81, 7.41], [1.6, 2.39, 7.41], [5.74, 4.11, 7.99], [2.98, 6.9, 8.1], [2.97, 1.32, 8.11], [4.08, 5.64, 8.95], [4.06, 2.6, 8.95], [7.61, 7.55, 9.63], [2.12, 0.67, 9.64], [6.39, 4.1, 9.93], [2.83, 4.11, 10.97], [5.72, 6.83, 11.1], [5.72, 1.39, 11.09], [7.27, 5.58, 12.15], [1.77, 2.64, 12.15], [4.1, 0.0, 12.36], [1.35, 0.0, 12.36], [4.52, 2.64, 12.57], [4.52, 5.58, 12.57], [2.98, 1.4, 13.62], [2.98, 6.82, 13.62], [5.57, 4.11, 13.74], [3.63, 4.11, 14.77], [4.87, 0.73, 15.09], [4.87, 7.49, 15.09], [1.32, 2.61, 15.77], [6.82, 5.61, 15.77], [5.77, 1.31, 16.61], [5.77, 6.91, 16.61], [2.9, 4.11, 16.69], [4.43, 2.39, 17.36], [4.43, 5.83, 17.36], [7.17, 5.83, 18.87], [1.68, 2.39, 18.87], [5.65, 4.11, 19.54], [3.03, 6.91, 19.62], [3.03, 1.31, 19.62], [4.07, 5.61, 20.47], [4.07, 2.61, 20.47], [7.62, 7.49, 21.15], [2.13, 0.73, 21.15], [6.38, 4.11, 21.47], [2.83, 4.11, 22.49], [5.73, 6.82, 22.61], [5.73, 1.4, 22.61], [7.27, 5.58, 23.67], [1.77, 2.64, 23.67], [4.1, 0.0, 23.88], [1.35, 0.0, 23.88], [4.46, 2.77, 24.08], [4.5, 5.66, 24.1], [2.87, 1.38, 25.12], [2.96, 6.83, 25.17], [5.52, 4.14, 25.32], [3.88, 4.99, 26.55], [4.72, 2.44, 26.93], [1.01, 0.44, 26.57], [1.82, 2.92, 27.15], [7.33, 5.17, 30.27], [0.68, 1.6, 28.08], [3.47, -0.05, 29.13], [3.51, 3.77, 28.2], [4.34, 2.78, 31.24], [4.54, 5.26, 30.2], [3.72, 1.35, 42.54], [8.33, 7.52, 42.19], [2.19, 0.32, 40.48], [4.95, 0.99, 40.07], [3.3, 7.46, 38.16], [3.34, -0.07, 37.84], [5.35, 0.93, 35.92], [4.48, 7.03, 35.65], [6.2, 8.1, 33.6], [0.75, 0.43, 33.21], [4.48, 6.87, 31.24], [7.2, 6.81, 31.3], [5.55, 6.83, 42.54], [7.41, 4.78, 42.19], [4.02, 5.8, 40.48], [6.78, 6.47, 40.07], [2.39, 4.72, 38.16], [5.17, 5.41, 37.84], [7.18, 6.41, 35.92], [3.56, 4.3, 35.57], [5.62, 5.37, 33.51], [2.9, 6.04, 33.54], [3.16, 4.38, 31.43], [5.9, 4.13, 31.0], [4.63, 4.09, 42.54], [6.5, 2.04, 42.19], [3.1, 3.06, 40.48], [5.87, 3.73, 40.07], [1.47, 1.98, 38.16], [4.26, 2.67, 37.84], [6.26, 3.67, 35.92], [2.7, 1.62, 35.62], [4.53, 2.66, 33.29], [1.73, 3.11, 33.45], [2.67, 1.51, 31.39], [5.49, 1.3, 30.61]], "largest_force_eV_per_A": 0.059}, "notes_on_the_results": {"warnings": ["The Fermi level has reached r²SCAN's own conduction band, whose carriers hold it back, so the barriers are less sure. The edges are read just behind the relaxed atoms.", "The joined cell has rearranged, moving an atom of O in Bi₂TeO₅ by 3.1 Å, and another search could end elsewhere.", "The crystals have begun to react or mix, and the values include that. These atoms have lost at least half of their shortest bonds to their own crystal, and are bonded to the other: 3 O of Bi₂TeO₅ (from Te to Ti) and 1 Te of Bi₂TeO₅ (from O to Ti)."]}, "run_times": ["structure search with the learned potential PET-MAD and D3 (100 atoms): 267 s on 16 vCPUs (AMD EPYC).", "r²SCAN+rVV10 potentials and edges of a bulk crystal in our DFT code (32 atoms): 11 s on 16 vCPUs (AMD EPYC).", "HSE06 band edges of a bulk crystal in our DFT code (32 atoms): 25 s on 60 vCPUs (AMD EPYC).", "r²SCAN+rVV10 relaxation of a slab in our DFT code, 3 runs (36 to 100 atoms): 45 to 860 s each on 16 vCPUs (AMD EPYC).", "r²SCAN+rVV10 single point of a slab in our DFT code, 3 runs (36 to 100 atoms): 52 to 456 s each on 16 vCPUs (AMD EPYC)."]}